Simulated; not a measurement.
{"series": "Ti clusters on 4H-SiC(0001), with one H on each top Si atom", "what_changes": "the number of atoms", "about": "These values are gathered from the members' own records, and the series may have further members that aren't given here. A pair of members is compared in the methods that have both. The methods disagree on it if two put it in opposite orders, each by more than any stated margin, and it's otherwise too close to tell if one is within that margin. Signs are counted likewise. A percentage is null where the mean size is within the margin. Agreement between methods doesn't show that they're right.", "quantities": [{"quantity": "energy per atom over the bulk metal, in eV", "methods_and_checks": ["Slab DFT in our DFT code, on the lowest flat and heaped clusters that a search with learned potentials and DFT found. Each semilocal method relaxed those, and any hybrid's or VASP's values are single points. A positive binding is a gain. One that breaks or much stretches a bond of the slab counts as reacted, and is used only where no other was found, or where most clusters react. A cluster is heaped if an atom sits on top of others, or stands over 1.2 Å above one and clearly further from the slab, so an upright one counts. Any other is called flat, and can be tilted, puckered or even three-dimensional. Either may be a saddle. This method missed our own marks against measurements. In r²SCAN+rVV10, dimers' binding on metals had a median error of 47% (0.09 eV; always guessing the measured median gives 34%), too strong in 6 of 14, with the right sign in 10 of 11 changes over 0.1 eV. Lone atoms' binding, nearly all on metals, had a median error of 26% (0.53 eV; always guessing the measured median gives 15%), too strong in 21 of 26, with the right sign in 48 of 62 changes over 0.1 eV. Whether the flat cluster of six is the lower gave the observed wetting in 50 of 59 pairs, and wrongly said 'wets' in 9 and 'does not wet' in 0, while guessing that metals alone are wetted gets 50. No nitride, silica or passivated face was among these. The search can miss a form's lowest cluster, and the slab, its mesh or a sheet's cell can be too small. A search of twice the effort from another seed, on 25 random pairs whose surface mostly stays intact, ended over 0.1 eV lower for 8 of 129 structures and as much higher for 1 (by at most 1.2 eV, or 11% of that one's binding against free atoms). It found 6 forms that the first hadn't, and missed 3. With a denser mesh (and a metal one layer thicker) or a wider sheet, the binding per atom of 12 clusters of four against free atoms moved by at most 0.09 eV (2%). Heaped less flat moved by at most 0.11 eV (10% of its mean size), but for one case whose new search missed the lowest heap, by 2.0 eV."], "members": [{"member": "2 atoms", "note": "The surface reacts, and a lower structure may well have been missed.", "r²SCAN+rVV10": 1.86, "PBEsol": 1.76, "rev-vdW-DF2": 1.89}, {"member": "3 atoms", "note": "The surface reacts, and a lower structure may well have been missed.", "r²SCAN+rVV10": 1.22, "PBEsol": 1.04, "rev-vdW-DF2": 1.2}], "agreement": {"margin": 0.04, "all methods": {"on_each_member's_sign": {"agree": 2, "disagree": 0}, "on_each_pair's_order": {"agree": 1, "disagree": 0}}, "PBEsol against r²SCAN+rVV10": {"on_each_member's_sign": {"agree": 2, "disagree": 0}, "on_each_pair's_order": {"agree": 1, "disagree": 0}, "mean_difference": -0.14, "mean_absolute_difference_as_percent_of_the_mean_size": 9.1, "mean_absolute_difference_in_changes_between_members_as_percent_of_their_mean_size": 12.5}, "rev-vdW-DF2 against r²SCAN+rVV10": {"on_each_member's_sign": {"agree": 2, "disagree": 0}, "on_each_pair's_order": {"agree": 1, "disagree": 0}, "mean_difference": 0.005, "mean_absolute_difference_as_percent_of_the_mean_size": 1.6, "mean_absolute_difference_in_changes_between_members_as_percent_of_their_mean_size": 7.8}}}]}